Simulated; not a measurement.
{"formula": "RaEuTa2O7", "space_group": "Immm", "property": "Bader charges", "method": {"name": "r²SCAN, with Bader's analysis of the density", "program": "our DFT code", "known_error": "In our tests on over 100 crystals, our DFT code's and VASP's mean charges of an element differed by 0.01 e in the median, and by about 0.3 e at most, in perchlorates, where our DFT code's match a calculation with all the electrons."}, "notes": ["Sites are numbered by element in the order of the structure's list, and are given only where an element's atoms differ by 0.05 e or more.", "A Bader charge is not an oxidation state: in a salt it's usually smaller, and in an alloy it also counts how the atoms share the space.", "Our own script averages the atoms' charges, and gives any maximum of the density on a bond between two like atoms of a non-metal or metalloid to those atoms.", "Electrons between the atoms, as in an electride, count as an atom's unless the density has a maximum there.", "The values leave out spin–orbit coupling.", "The remaining notes are on the crystal's structure and ground state.", "Nearly all the compounds of Ra from which the hull is built are copies of like elements' compounds, so a missing competing phase is likelier than usual.", "r²SCAN can make the volume of a compound of divalent Eu 5% too small.", "r²SCAN can choose the wrong magnetic order in a metal."], "caution": "The crystal's structure or ground state is in some doubt; see the notes after the results.", "structure": {"cell": {"a": 4.002, "b": 7.86, "c": 20.651}, "sites": [["Ra", "4i", 0, 0, 0.2383], ["Eu", "2a", 0, 0, 0], ["Eu", "2d", 0.5, 0, 0.5], ["Ta", "8l", 0, 0.2512, 0.3998], ["O", "4h", 0, 0.2069, 0.5], ["O", "4i", 0, 0, 0.3904], ["O", "4j", 0.5, 0, 0.0757], ["O", "8l", 0, 0.2475, 0.0884], ["O", "8l", 0, 0.2953, 0.3112]], "relaxed_in": "r²SCAN", "starting_structure": "a guess, made by putting other elements into another crystal's structure, with its cell estimated from like compounds, by learned potentials and a fit to DFT's volumes"}, "values": {"mean_charges_e": {"Ra": 1.68, "Eu": 1.74, "Ta": 2.96, "O": -1.34}, "charges_of_unlike_sites_e": {"O1": -1.39, "O2": -1.32, "O3": -1.35, "O4": -1.34, "O5": -1.3}, "mean_basin_volumes_Å3": {"Ra": 28.6, "Eu": 16.2, "Ta": 9.2, "O": 14.1}}, "ground_state": {"method": "r²SCAN", "program": "our DFT code", "energy_above_hull_meV_per_atom": 0, "magnetic_order": "antiferromagnetic", "kind_of_order_is_decided_in_this_method": false}, "notes_on_the_results": {"notes": ["The remaining notes are on the crystal's structure and ground state.", "The magnetic order is undecided, since the lowest states are too close to rank with confidence.", "r²SCAN puts europium's filled 4f states too high, which often closes a gap. In that functional the crystal's electrons nearly fill whole bands, so the real one may well be a semiconductor."]}, "run_times": {"this_property": ["Our DFT code, r²SCAN single point with Bader charges (44 atoms, 200 k-points, spin-polarised): 5.5 min on 16 vCPUs (AMD EPYC).", "Our DFT code, r²SCAN single point with Bader charges (44 atoms, 200 k-points, spin-polarised): 43 min on 32 vCPUs (Intel Xeon).", "Together these used 24 vCPU-hours."]}}